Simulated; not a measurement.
{"property": "local vibrational modes of a defect", "host": "β-Si₃N₄", "formula": "Si3N4", "defect": "a vacancy of Si paired with an interstitial O", "symbol": "v_Si–O_i", "charge": "-3", "space_group_of_the_host": "P6_3/m", "series": ["Local modes of an interstitial O paired with another defect, in β-Si₃N₄", "Local modes of v_Si–O_i in β-Si₃N₄, by charge", "Local modes of v_Si–O_i(-3) across hosts"], "method": "Every value is calculated by DFT, and not measured, in the plane-wave PAW program VASP 6.6.1, and is in the meta-GGA r²SCAN unless it's under another method's name. The cell has 84 sites, on the lattice of r²SCAN in our DFT code, with one mean-value k-point, a cutoff of 500 eV and the PAW files N_GW_new, O_GW_new and Si. Its charge has a uniform background, and its forces no correction for that. Each run began with a rough one in PBEsol, from neutral atoms, whose mismatch in charge can set off a BRMIX warning there. The form and spin that it starts from were the lowest at this charge in HSE06, in a search of many sites, shapes and spins in our DFT code, on an earlier build, in which this charge is stable for some Fermi levels. That leaves out states whose carrier spreads into the host's bands. Such a search misses a lower form in about 4% of cases. r²SCAN relaxed that start, and moved the light atom (O#1) by ±0.02 Å along three axes. The other force constants began as the perfect supercell's in r²SCAN, with guessed springs for new bonds. Those that a local mode needs were then calculated, by further moves along it, until at least 95% of it lay along calculated moves. That analysis is by our own code. To compare methods, the screened hybrid HSE06 and the GGAs PBEsol and RPBE were each set to relax the defect in that cell, and to move one light atom there along its stiffest axis. All keep that one lattice. Each method's own would change its values. There is no dispersion term, spin–orbit coupling, temperature or zero-point expansion of the lattice.", "lab_check": "For modes of heavier atoms, r²SCAN passed a check against 45 measured lines in semiconductors, with none in an oxide. It found no mode for one. Its harmonic values of the rest were 2.0% off on average and 9% at worst, and its changes between defects in one host were 8% off, with the right sign in 269 of the 270 that were over 3%. HSE06 was about 2% off, and PBEsol and RPBE 3 to 4% too low. Over both H and heavier atoms, 45 isotope shifts were 4.6% off. Most of the measured lines were read in abstracts, reviews and tables, and no mode in a gap of the host's bands was among them.", "known_error": "In 95 defects in oxides, nitrides and other crystals with wide gaps, a cell of about twice this size changed local modes by 0.5% on average and 2.6% at most, but for one that relaxed otherwise. A 2×2×2 k-mesh changed those of about 120 defects by 0.2% on average and 3% at most. Harder PAW files at 950 eV changed 115 defects' modes by 0.5% on average and 7% at most. Moving every atom changed three defects' by at most 0.2%. A mode near a band's edge can count as local in one cell and not in another, and one can be missed if it's weakly localised, above all in a gap, or if it lies mostly on a displaced neighbour. Under 1,000 cm⁻¹ HSE06's values, which come from its forces, are now and then rough. ", "definitions": "A local mode here lies outside the perfect crystal's phonon bands (over 1% above their top, or in a gap and 2.5% clear of them), and has at least 30% of its kinetic energy on the light atoms and their neighbours. The defect's other atoms may have modes of their own, which are given apart, and only where they were calculated and lie over 2% above the bands. The point group is that of the atoms within about 3 Å of the defect, to 0.05 Å. Modes that it makes degenerate are given as one, at their mean, since the cell's shape and its k-points can split them, and can lower the point group too. Wavenumbers are harmonic unless they're called anharmonic, and are for each element's commonest isotope. Whether a mode shows in infrared absorption or Raman scattering isn't calculated. A light atom's force constants and own wavenumbers are with every other atom held, along its three principal axes, and aren't lines of a spectrum. Its quartiles are those of the wavenumbers among which its kinetic energy along that axis is shared once all atoms move. Inside the host's bands these are rough, since they rest mostly on the perfect crystal's force constants, and are no sharp lines. A small v is a vacancy.", "notes": ["The calculated moves show that the defect has a further mode above the host's bands. It has no value here, as it lies mostly on other atoms, or wasn't calculated in full."], "structure_in_r²SCAN": {"shape": "One O lies between the sites, with 1 N at 1.34 Å. A 4-fold site of Si is empty, 1.88 Å from the O.", "point_group": "Cs", "atoms_Å": {"O#1": "0.000 0.000 0.000", "N#2": "-1.265 0.457 -0.007"}, "largest_force_left_eV/Å": 0.006}, "electrons_in_r²SCAN": {"net_spin_μB": 1, "moments_in_the_atoms'_spheres_μB": {"O#1": 0.51, "N#2": 0.18}, "least_gap_within_one_spin_at_the_k_point_eV": 1.14, "energies_of_other_net_spins_above_it_unrelaxed_eV": {"3 μB": 4.54}}, "top_of_the_host's_phonon_bands_in_r²SCAN": "1121 cm⁻¹, from the force constants of a perfect cell of 168 sites. Those lack the long-range field of the longest longitudinal optical waves, which may lie higher, or in a gap. Without that field a gap among the optical bands can also close, and a mode in it then isn't listed.", "local_modes": "In r²SCAN none was found about O#1, whose motion is shared among the host's own modes, or only weakly localised.", "light_atoms_in_r²SCAN": [{"atom": "O#1", "neighbours_Å": {"N#2": 1.345}, "principal_axes": [{"axis": "-0.92 0.40 0.00", "force_constant_eV/Å²": 37.5, "own_wavenumber_cm⁻¹": 799, "quartiles_cm⁻¹": [240, 860, 1100]}, {"axis": "0.40 0.92 0.03", "force_constant_eV/Å²": 4.87, "own_wavenumber_cm⁻¹": 288, "quartiles_cm⁻¹": [200, 260, 330]}, {"axis": "-0.01 -0.02 1.00", "force_constant_eV/Å²": 1.97, "own_wavenumber_cm⁻¹": 183, "quartiles_cm⁻¹": [120, 120, 120]}]}], "own_wavenumber_of_O#1_along_its_stiffest_axis": {"by_method_cm⁻¹": {"r²SCAN": 799, "HSE06": 878, "PBEsol": 793, "RPBE": 764}, "methods'_range_as_%_of_their_mean": 14.2}, "bonds_by_method_Å": {"O#1–N#2": {"r²SCAN": 1.345, "HSE06": 1.318, "PBEsol": 1.345, "RPBE": 1.361}}, "host_crystal": {"primitive_cell_Å": ["0.0000 0.0000 -2.9061", "3.8027 -6.5865 0.0000", "-7.6055 0.0000 0.0000"], "supercell_matrices": {"84 sites": [[2, 1, 0], [2, -1, -1], [-2, 0, -1]]}}, "run_times": ["r²SCAN relaxation, force constants and local modes, in VASP, in the small cell (84 atoms): 4,102 s on 16 vCPUs (Intel Xeon).", "HSE06 relaxation and displacements, in VASP, in the small cell (84 atoms): 1,088 s on 32 vCPUs (Intel Xeon).", "PBEsol relaxation and displacements, in VASP, in the small cell (84 atoms): 294 s on 16 vCPUs (AMD EPYC).", "RPBE relaxation and displacements, in VASP, in the small cell (84 atoms): 379 s on 16 vCPUs (AMD EPYC).", "r²SCAN single point at another spin, in VASP, in the small cell (84 atoms): 140 s on 16 vCPUs (AMD EPYC)."]}